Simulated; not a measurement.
{"property": "local vibrational modes of a defect", "host": "bixbyite Y₂O₃", "formula": "Y2O3", "defect": "N on a site of O", "symbol": "N_O", "charge": "+2", "space_group_of_the_host": "Ia-3", "series": ["Local modes of an atom on a site of O in bixbyite Y₂O₃", "Local modes of N_O in bixbyite Y₂O₃, by charge", "Local modes of N_O(+2) across hosts"], "method": "Every value is calculated by DFT, and not measured, in the plane-wave PAW program VASP 6.6.1, and is in the meta-GGA r²SCAN unless it's under another method's name. The cell has 80 sites, on the lattice of r²SCAN in our DFT code, with one mean-value k-point, a cutoff of 500 eV and the PAW files N_GW_new, O_GW_new and Y_sv. Its charge has a uniform background, and its forces no correction for that. Each run began with a rough one in PBEsol, from neutral atoms, whose mismatch in charge can set off a BRMIX warning there. The form and spin that it starts from were the lowest at this charge in HSE06, in a search of many sites, shapes and spins in our DFT code, on an earlier build, in which this charge is stable for some Fermi levels. That leaves out states whose carrier spreads into the host's bands. Such a search misses a lower form in about 4% of cases. r²SCAN relaxed that start, and moved the light atom (N#1) by ±0.02 Å along three axes. The other force constants began as the perfect supercell's in r²SCAN, with guessed springs for new bonds. Those that a local mode needs were then calculated, by further moves along it, until at least 95% of it lay along calculated moves. That analysis is by our own code. To compare methods, the screened hybrid HSE06 and the GGAs PBEsol and RPBE were each set to relax the defect in that cell, and to move it there along the highest of those modes, up to three (only the highest of a degenerate set), allowing for a small change in their shape. All keep that one lattice. Each method's own would change its values. There is no dispersion term, spin–orbit coupling, temperature or zero-point expansion of the lattice.", "lab_check": "For modes of heavier atoms, r²SCAN passed a check against 45 measured lines in semiconductors, with none in an oxide. It found no mode for one. Its harmonic values of the rest were 2.0% off on average and 9% at worst, and its changes between defects in one host were 8% off, with the right sign in 269 of the 270 that were over 3%. HSE06 was about 2% off, and PBEsol and RPBE 3 to 4% too low. Over both H and heavier atoms, 45 isotope shifts were 4.6% off. Most of the measured lines were read in abstracts, reviews and tables, and no mode in a gap of the host's bands was among them.", "known_error": "In 95 defects in oxides, nitrides and other crystals with wide gaps, a cell of about twice this size changed local modes by 0.5% on average and 2.6% at most, but for one that relaxed otherwise. A 2×2×2 k-mesh changed those of about 120 defects by 0.2% on average and 3% at most. Harder PAW files at 950 eV changed 115 defects' modes by 0.5% on average and 7% at most. Moving every atom changed three defects' by at most 0.2%. A mode near a band's edge can count as local in one cell and not in another, and one can be missed if it's weakly localised, above all in a gap, or if it lies mostly on a displaced neighbour. Under 1,000 cm⁻¹ HSE06's values, which come from its forces, are now and then rough. ", "definitions": "A local mode here lies outside the perfect crystal's phonon bands (over 1% above their top, or in a gap and 2.5% clear of them), and has at least 30% of its kinetic energy on the light atoms and their neighbours. The defect's other atoms may have modes of their own, which are given apart, and only where they were calculated and lie over 2% above the bands. The point group is that of the atoms within about 3 Å of the defect, to 0.05 Å. Modes that it makes degenerate are given as one, at their mean, since the cell's shape and its k-points can split them, and can lower the point group too. Wavenumbers are harmonic unless they're called anharmonic, and are for each element's commonest isotope. Whether a mode shows in infrared absorption or Raman scattering isn't calculated. A light atom's force constants and own wavenumbers are with every other atom held, along its three principal axes, and aren't lines of a spectrum. Its quartiles are those of the wavenumbers among which its kinetic energy along that axis is shared once all atoms move. Inside the host's bands these are rough, since they rest mostly on the perfect crystal's force constants, and are no sharp lines. A small v is a vacancy.", "structure_in_r²SCAN": {"shape": "One N lies 0.97 Å from a 4-fold site of O, with 1 O at 1.39 Å and 3 Y at 2.30 to 2.58 Å. Of the host's other atoms, these have drawn apart: Y–O from 2.33 to 3.32 Å.", "point_group": "C1", "atoms_Å": {"N#1": "0.000 0.000 0.000", "O#2": "0.929 1.037 -0.058", "Y#3": "0.421 0.487 -2.211", "Y#4": "0.483 -2.212 1.159", "Y#5": "-2.285 0.211 1.170"}, "largest_force_left_eV/Å": 0.005}, "electrons_in_r²SCAN": {"net_spin_μB": 1, "moments_in_the_atoms'_spheres_μB": {"N#1": 0.5, "O#2": 0.2}, "least_gap_within_one_spin_at_the_k_point_eV": 1.16, "energies_of_other_net_spins_above_it_unrelaxed_eV": {"3 μB": 3.53}}, "top_of_the_host's_phonon_bands_in_r²SCAN": "619 cm⁻¹, from the force constants of a perfect cell of 160 sites. Those lack the long-range field of the longest longitudinal optical waves, which may lie higher, or in a gap. Without that field a gap among the optical bands can also close, and a mode in it then isn't listed.", "local_modes": [{"r²SCAN_wavenumber_cm⁻¹": 1015, "degeneracy": 1, "lies": "64% above the host's phonon bands", "motion": "It mainly stretches O#2–N#1.", "shares_of_its_kinetic_energy": {"N#1": 0.55, "O#2": 0.45}, "moves_for_a_longest_of_1": {"N#1": "-0.66 -0.74 0.11", "O#2": "0.56 0.63 0.03"}, "changes_of_bonds_with_those_moves": {"N#1–O#2": 1.84, "N#1–Y#3": 0.39, "N#1–Y#4": -0.58, "N#1–Y#5": -0.58}, "direction_of_N#1's_move": "7° from a ⟨110⟩ direction", "isotopes_in_r²SCAN": [{"change": "¹⁵N in place of ¹⁴N at N#1", "wavenumber_cm⁻¹": 996, "shift_cm⁻¹": -18.6}, {"change": "¹⁸O in place of ¹⁶O at O#2", "wavenumber_cm⁻¹": 989, "shift_cm⁻¹": -25.5}], "by_method_cm⁻¹": {"r²SCAN": 1015, "HSE06": 1095, "PBEsol": 1034, "RPBE": 997}, "methods'_range_as_%_of_their_mean": 9.5}], "light_atoms_in_r²SCAN": [{"atom": "N#1", "neighbours_Å": {"O#2": 1.393, "Y#3": 2.302, "Y#4": 2.544, "Y#5": 2.576}, "principal_axes": [{"axis": "-0.65 -0.74 0.19", "force_constant_eV/Å²": 30.6, "own_wavenumber_cm⁻¹": 771, "quartiles_cm⁻¹": [150, 1010, 1010]}, {"axis": "0.11 0.16 0.98", "force_constant_eV/Å²": 8.87, "own_wavenumber_cm⁻¹": 415, "quartiles_cm⁻¹": [320, 450, 480]}, {"axis": "-0.75 0.66 -0.02", "force_constant_eV/Å²": 2.93, "own_wavenumber_cm⁻¹": 239, "quartiles_cm⁻¹": [210, 210, 230]}]}], "bonds_by_method_Å": {"N#1–O#2": {"r²SCAN": 1.393, "HSE06": 1.373, "PBEsol": 1.381, "RPBE": 1.399}}, "host_crystal": {"primitive_cell_Å": ["5.3045 5.3045 5.3045", "5.3045 -5.3045 -5.3045", "-5.3045 5.3045 -5.3045"], "supercell_matrices": {"80 sites": [[1, 0, 1], [0, 1, 1], [-1, -1, 0]]}}, "run_times": ["r²SCAN relaxation, force constants and local modes, in VASP, in the small cell (80 atoms): 2,575 s on 16 vCPUs (AMD EPYC).", "HSE06 relaxation and displacements, in VASP, in the small cell (80 atoms): 4,177 s on 32 vCPUs (AMD EPYC).", "PBEsol relaxation and displacements, in VASP, in the small cell (80 atoms): 1,394 s on 16 vCPUs (AMD EPYC).", "RPBE relaxation and displacements, in VASP, in the small cell (80 atoms): 1,283 s on 16 vCPUs (AMD EPYC).", "r²SCAN single point at another spin, in VASP, in the small cell (80 atoms): 263 s on 16 vCPUs (Intel Xeon)."]}